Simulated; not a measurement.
{"series": "Adsorption of NH3 on the Cl-ended (100) faces of Si and Ge", "what_changes": "the share of Ge", "about": "These values are gathered from the members' own records, and the series may have further members that aren't given here. A pair of members is compared in the methods that have both. The methods disagree on it if two put it in opposite orders, each by more than any stated margin, and it's otherwise too close to tell if one is within that margin. Signs are counted likewise. A percentage is null where the mean size is within the margin. Agreement between methods doesn't show that they're right.", "quantities": [{"quantity": "adsorption energy, in eV", "methods_and_checks": ["Plane-wave PAW DFT, with one adsorbate in a periodic slab's cell. A learned potential proposed the poses, r²SCAN+rVV10 relaxed the best, and the other functionals took its lowest structure, which they relaxed again on metals and left as it was elsewhere, so another form may be lower in them. Each value is for the lowest structure found in which the adsorbate stays whole, counted from the clean slab and the free adsorbate, and is negative for binding. A member that reacted in every start, or in effect in its lowest structure, is missing. Reactions weren't searched for and no barrier was calculated, so a member with no remark on a lower product may be only metastable too. Members can also differ in their cell, as each one's coverage shows, and unlike surfaces in their slab's thickness and in how fully they're ended."], "members": [{"member": "Si(100)-(2×1), with one Cl on each dimer atom", "note": "0.8 per nm²; N bonded to the surface's Si at 2.18 Å, hydrogen-bonded, reaching below the outermost atoms; its class is unchecked against measurements", "r²SCAN+rVV10": -0.25, "rev-vdW-DF2": -0.21, "RPBE-D3": -0.12, "HSE06-D3": -0.26, "ωB97M-V": -0.26}, {"member": "Si₀.₅Ge₀.₅(100)-(2×1), with one Cl on each dimer atom", "note": "0.8 per nm²; N bonded to the surface's Si at 2.08 Å, hydrogen-bonded, reaching below the outermost atoms; its class is unchecked against measurements", "r²SCAN+rVV10": -0.53, "rev-vdW-DF2": -0.48, "RPBE-D3": -0.37, "HSE06-D3": -0.51, "ωB97M-V": -0.52}, {"member": "Ge(100)-(2×1), with one Cl on each dimer atom", "note": "0.8 per nm²; N partly bonded to the surface's Ge at 2.44 Å, hydrogen-bonded, reaching below the outermost atoms; its class is unchecked against measurements", "r²SCAN+rVV10": -0.46, "rev-vdW-DF2": -0.41, "RPBE-D3": -0.34, "HSE06-D3": -0.42, "ωB97M-V": -0.44}], "agreement": {"margin": 0.05, "all methods": {"on_each_member's_sign": {"agree": 3, "disagree": 0}, "on_each_pair's_order": {"agree": 2, "disagree": 0, "too_close_to_tell": 1}}, "rev-vdW-DF2 against r²SCAN+rVV10": {"on_each_member's_sign": {"agree": 3, "disagree": 0}, "on_each_pair's_order": {"agree": 3, "disagree": 0}, "mean_difference": 0.0467, "mean_absolute_difference_as_percent_of_the_mean_size": 11.3, "mean_absolute_difference_in_changes_between_members_as_percent_of_their_mean_size": 3.6}, "RPBE-D3 against r²SCAN+rVV10": {"on_each_member's_sign": {"agree": 3, "disagree": 0}, "on_each_pair's_order": {"agree": 2, "disagree": 0, "too_close_to_tell": 1}, "mean_difference": 0.137, "mean_absolute_difference_as_percent_of_the_mean_size": 33.1, "mean_absolute_difference_in_changes_between_members_as_percent_of_their_mean_size": 14.3}, "HSE06-D3 against r²SCAN+rVV10": {"on_each_member's_sign": {"agree": 3, "disagree": 0}, "on_each_pair's_order": {"agree": 3, "disagree": 0}, "mean_difference": 0.0167, "mean_absolute_difference_as_percent_of_the_mean_size": 5.6, "mean_absolute_difference_in_changes_between_members_as_percent_of_their_mean_size": 17.9}, "ωB97M-V against r²SCAN+rVV10": {"on_each_member's_sign": {"agree": 3, "disagree": 0}, "on_each_pair's_order": {"agree": 3, "disagree": 0}, "mean_difference": 0.00667, "mean_absolute_difference_as_percent_of_the_mean_size": 3.2, "mean_absolute_difference_in_changes_between_members_as_percent_of_their_mean_size": 10.7}}}]}